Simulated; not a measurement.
{"formula": "Rh3PtSn4", "space_group": "Pm", "property": "orbital make-up of the electronic states", "method": {"name": "r²SCAN, with Löwdin's projections of the states", "program": "our DFT code", "known_error": "In our tests on 61 crystals, our DFT code and VASP agreed within 0.05 eV on a centre and 1 point on a share nine times in ten, but another choice of orbitals often changes a share by 10 to 60% of itself, and typically moves a centre by 0.1 eV, or by 0.3 for an early metal's d and 0.7 for a metal's p."}, "notes": ["Our DFT code projects the states on free atoms' orbitals, made orthogonal by Löwdin's method, and our own script averages over energy, so counts and shares are approximate.", "A shell's centre is the mean energy of the middle 80% of its filled states, over all its element's atoms, and its marks are the means around their 10% and 90% points. Its count includes its share of the bonds, so a formally empty shell has one too.", "Energies are from the Fermi level, and states are counted down to −12 eV, or −17 for Sn 5s and Sn 5p. A shell may have gaps between its marks, so its centre is a mean and needn't be a level. Weight in a distant band can pull a mark far out, and the centre too.", "Densities of states are of both spins, and are converged to about 5%, except beside narrow peaks and in dips. Those at the Fermi level are averaged over about 0.1 eV, so beside a steep edge they take in its tail.", "The rest of the states lies in shells that aren't named, such as most elements' outer s, or in no orbital, as between the atoms. Most metals' empty p shells aren't projected on, so their neighbours' counts and shares take in part of that weight.", "These states are calculated without spin–orbit coupling, which would split Pt 5d and Sn 5p."], "structure": {"cell": {"a": 5.746, "b": 3.975, "c": 6.667, "beta": 90.17}, "sites": [["Rh", "1a", 0, 0, 0], ["Rh", "1a", 0.4993, 0, 0.0609], ["Rh", "1b", 0.0119, 0.5, 0.5654], ["Pt", "1b", 0.515, 0.5, 0.5042], ["Sn", "1a", 0.2921, 0, 0.6985], ["Sn", "1a", 0.8029, 0, 0.3651], ["Sn", "1b", 0.2167, 0.5, 0.1909], ["Sn", "1b", 0.7205, 0.5, 0.8786]], "relaxed_in": "r²SCAN", "starting_structure": "a guess, made by putting other elements into another crystal's structure, and relaxing or resizing it with learned potentials"}, "values": {"filled_shells": {"Rh 4d": {"electrons_per_atom": 8.5, "centre_eV": -2.43, "lower_mark_eV": -4.5, "upper_mark_eV": -1.1}, "Pt 5d": {"electrons_per_atom": 9.0, "centre_eV": -3.66, "lower_mark_eV": -5.4, "upper_mark_eV": -1.9}, "Sn 5s": {"electrons_per_atom": 1.4, "centre_eV": -7.67, "lower_mark_eV": -9.6, "upper_mark_eV": -2.9}, "Sn 5p": {"electrons_per_atom": 2.4, "centre_eV": -3.45, "lower_mark_eV": -6.7, "upper_mark_eV": -0.8}}, "states_at_the_fermi_level_per_eV_per_atom": 0.37, "mean_states_per_eV_per_atom_in_ranges_from_the_fermi_level": {"−1.5 to 0 eV": 0.66, "−0.3 to 0 eV": 0.39, "0 to 0.3 eV": 0.33, "0 to 1.5 eV": 0.36}, "shares_at_the_fermi_level_percent": {"Sn 5p": 44, "Rh 4d": 37, "Sn 5s": 7, "Pt 5d": 6, "the rest": 6}, "states_at_the_fermi_level_per_eV_per_atom_of_its_element": {"Rh 4d": 0.37, "Pt 5d": 0.18, "Sn 5s": 0.049, "Sn 5p": 0.33}}, "ground_state": {"method": "r²SCAN", "program": "our DFT code", "energy_above_hull_meV_per_atom": 0, "magnetic_order": "none"}, "notes_on_the_results": {"notes": ["Within 1.5 eV of the Fermi level the density of states, per eV and atom and averaged over about 0.1 eV, is highest (1.40) at the lower end of that range. Within 1.5 eV of the Fermi level it is lowest (0.25) at +0.40 eV."]}, "run_times": {"this_property": ["Our DFT code, r²SCAN single point with density of states (8 atoms, 324 k-points, 2,040-point k-mesh for the density of states): 69 s on 16 vCPUs (AMD EPYC)."]}}